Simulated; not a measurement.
{"subject": "Diffusion of Cl in place of Co, with one Co vacancy, along the coincidence interface of Si-terminated CoSi2(111) with β-Si3N4(0001)", "series": ["Vacancies, alone or with a guest, diffusing along the coincidence interface of Si-terminated CoSi2(111) with β-Si3N4(0001), in which the moving element changes", "Diffusion of Cl in place of Co, with one Co vacancy, along interfaces of CoSi2 (fluorite), in which the liner or cap changes"], "method": "Plane-wave PAW r²SCAN, at a cutoff of 510 eV, with no spin–orbit coupling, zero-point energy, tunnelling or entropy. The periodic cell has 116 sites and one defect, 7.5 Å from its images. Its size is fixed, as are the atoms at its second interface, 15.3 Å away through the CoSi2 and 12.0 Å on the other side. The perfect crystal's cell has 96 sites, and meshes that are about as dense. A learned potential proposed the defect's forms and the hops between them, some of several atoms at once, from 4.5 Å into the CoSi2, where heights are negative, to 1.0 Å beyond the interface. The guest wasn't tried on the sites of the Si3N4 or inside that, where it may lie lower. An optimiser of ours then relaxed on r²SCAN's forces the forms that might be lowest, and the forms and saddles of the lowest routes, aiming at 0.03 eV/Å, on 6 k-points and with a Gaussian smearing of 0.25 eV. Those runs had no spin. It passed by those of the host's hops that the potential, corrected by the case's DFT results, put about 0.3 eV or more under their route's top. For some lesser hop it found only a path that stays under the route's top, and no saddle. Hops in which atoms pass from site to site in a ring round the cell, or that take an antisite about half its width from the rest of the defect, were left out. Each relaxed hop was traced from end to end, in steps that move no atom by more than about 1 Å, so a short one may have no points but its ends and its top. No frequencies were calculated. Each energy is a single point on 42 k-points, with a search for lower electronic states, extrapolated from a smearing of 0.15 eV. There the program solves a few k-points and interpolates to the rest, and the search's trials take a coarser mesh. The other methods are such single points on r²SCAN's deciding structures, on 42 k-points, scaled to their own volume of CoSi2: PBEsol (480 eV, lengths × 0.9993) and RPBE (480 eV, lengths × 1.0144). Lengths, charges and moments are r²SCAN's. A route is a chain of hops that carries Cl on without end, at least partly along the named direction, and its migration barrier is its highest point over that defect's lowest form. A guest and its vacancy or extra atom travel together, within about half the cell's width, so routes on which they part are left out. Of the host's atoms only Co was sent from site to site, so forms and routes with antisites weren't sought, though any that turned up count. They could raise or lower the barrier. Each migration barrier counts from the lowest state in its own cell, so where the interface binds the mover it can have a higher one than the crystal and still carry more.", "known_errors": "In random cases without a gap, a second search, twice as hard and on another potential, changed the easiest direction's value by 0.03 eV on average (2% of the mean value), and by over 0.1 eV in 4 of 32, and the other direction's by 0.02 eV on average (1% of the mean value), and by over 0.1 eV in 3 of 32. In tests, mostly of metals' grain boundaries, a new search in a cell of about twice the area changed the easiest direction's value by 0.15 eV on average (8% of the mean value), and by over 0.1 eV in 7 of 12, and the other direction's by 0.13 eV on average (6% of the mean value), and by over 0.1 eV in 3 of 11. One ordered boundary or interface at 0 K isn't a real one, which is more disordered and has many routes. ", "lab_check": "This sort missed its lab check, of activation energies along wires' interfaces. Differences between liners or caps were off by 0.39 eV, or 128% of their measured size. Real liners and caps are often amorphous, and ours are crystals.", "clean_interface": {"method": "r²SCAN", "surface_cells_of_wire_and_partner": [4, 1], "angle_between_their_shortest_lattice_vectors_deg": 0.0, "wire_strain_percent": 0, "partner_principal_strains_percent": [-1.2, -1.2], "wire_thickness_A": 15.3, "partner_thickness_A": 11.9, "wire_atoms_in_a_full_layer": 12, "wire_atoms_added_at_the_interface": 0, "wires_outer_layers": [{"atoms": 12, "spacing_from_the_partners_first_layer_A": 2.38}], "pairs_across_the_interface": {"Co-N": {"shortest_A": 2.93}, "Co-Si": {"shortest_A": 2.3, "within_2.84_A": {"pairs_per_nm2": 6.1, "mean_A": 2.3}}, "Si-N": {"shortest_A": 1.77, "within_2.18_A": {"pairs_per_nm2": 8.2, "mean_A": 1.8}}, "Si-Si": {"shortest_A": 2.6, "within_2.66_A": {"pairs_per_nm2": 6.1, "mean_A": 2.6}}}, "a_layer_of_the_wire": "It has 3 planes, over which its values are means. The outermost plane is 1.64 Å from the partner's first layer.", "work_of_parting_one_layer_within_the_wire_J_m2": 3.13, "found_by": "learned potentials' searches over translations and the number of the wire's formula units, with the lowest forms relaxed in r²SCAN. The orientation and termination were chosen, and the interface was kept sharp."}, "doubts": ["Some of these results are doubtful; see the notes after them."], "in_the_perfect_crystal": [{"defect": "Cl in place of Co, with one Co vacancy", "searched": {"PET-MAD": {"starts": 104, "forms": 29, "paths": 305}, "r²SCAN": {"forms": 4, "paths": 5, "further_tops_looked_at": 3}}, "forms": [{"form": "A", "Cl": {"neighbours_A": {"Si": [2.46, 2.46, 2.59, 2.59, 2.59, 2.6, 2.79, 2.79]}, "next_atom_beyond_those_A": 3.57, "Voronoi_volume_A3": 15.3, "from_the_nearest_Co_site_A": 0.24, "Bader_charge_e": -0.9}, "emptiest_Co_site_before_it_was_emptied": {"neighbours_A": {"Si": [2.3, 2.3, 2.3, 2.3, 2.3, 2.3, 2.3, 2.3]}, "next_atom_beyond_those_A": 3.76, "Voronoi_volume_A3": 10.6}, "nearest_atom_to_that_site_now_A": 1.92, "Cl_to_that_A": 4.0, "over_the_lowest_form_eV": {"r²SCAN": 0.0}}, {"form": "B", "Cl": {"neighbours_A": {"Si": [2.21, 2.41, 2.42, 2.66, 2.74, 2.84]}, "next_atom_beyond_those_A": 2.92, "Voronoi_volume_A3": 15.4, "from_the_nearest_Co_site_A": 0.58, "Bader_charge_e": -0.98}, "emptiest_Co_site_before_it_was_emptied": {"neighbours_A": {"Si": [2.3, 2.3, 2.3, 2.3, 2.3, 2.3, 2.3, 2.3]}, "next_atom_beyond_those_A": 3.76, "Voronoi_volume_A3": 10.6}, "nearest_atom_to_that_site_now_A": 1.95, "Cl_to_that_A": 4.14, "host_atoms_well_off_their_sites": 1, "over_the_lowest_form_eV": {"r²SCAN": 1.51}}, {"form": "C", "Cl": {"neighbours_A": {"Si": [2.14], "Co": [2.19]}, "next_atom_beyond_those_A": 2.72, "Voronoi_volume_A3": 17.4, "from_the_nearest_Co_site_A": 1.86, "Bader_charge_e": -0.8}, "antisites": ["Si on Co, 3.8 Å from the empty site"], "atoms_between_sites": ["Cl", "Co"], "element_of_the_empty_site": "Co", "emptiest_Co_site_before_it_was_emptied": {"neighbours_A": {"Si": [2.3, 2.3, 2.3, 2.3, 2.3, 2.3, 2.3, 2.3]}, "next_atom_beyond_those_A": 3.76, "Voronoi_volume_A3": 10.6}, "nearest_atom_to_that_site_now_A": 0.04, "Cl_to_that_A": 2.73, "host_atoms_well_off_their_sites": 2, "over_the_lowest_form_eV": {"r²SCAN": 1.89}}, {"form": "D", "Cl": {"neighbours_A": {"Si": [2.22, 2.53, 2.53, 2.69, 2.76, 2.81, 2.95], "Co": [2.93]}, "next_atom_beyond_those_A": 3.27, "Voronoi_volume_A3": 16.9, "from_the_nearest_Co_site_A": 0.41, "Bader_charge_e": -0.88}, "antisites": ["Si on Co, 2.3 Å from the empty site"], "atoms_between_sites": ["Co"], "element_of_the_empty_site": "Si", "emptiest_Co_site_before_it_was_emptied": {"neighbours_A": {"Si": [2.3, 2.3, 2.3, 2.3, 2.3, 2.3, 2.3, 2.3]}, "next_atom_beyond_those_A": 3.76, "Voronoi_volume_A3": 10.6}, "nearest_atom_to_that_site_now_A": 0.23, "Cl_to_that_A": 3.4, "host_atoms_well_off_their_sites": 2, "over_the_lowest_form_eV": {"r²SCAN": 2.41}}], "main_hops": [{"hop": 1, "between_forms": ["C", "D"], "atoms_that_move_A": [["Cl", 1.76]], "Cl_at_the_top": {"neighbours_A": {"Si": [2.14]}, "next_atom_beyond_those_A": 2.68, "Voronoi_volume_A3": 17.8, "Bader_charge_e": -0.85}, "top_over_its_two_ends_eV": {"r²SCAN": [0.55, 0.03]}, "top_over_the_lowest_form_eV": {"r²SCAN": 2.44}}, {"hop": 2, "between_forms": ["A", "B"], "atoms_that_move_A": [["Co", 2.5]], "Co_at_the_top": {"neighbours_A": {"Si": [2.12, 2.12, 2.14, 2.26]}, "next_atom_beyond_those_A": 2.71, "Voronoi_volume_A3": 13.4, "Bader_charge_e": -0.84}, "top_over_its_two_ends_eV": {"r²SCAN": [2.72, 1.21]}, "top_over_the_lowest_form_eV": {"r²SCAN": 2.72}}], "lowest_route_in_any_direction": {"hops_in_a_repeat": 22, "repeat_A": 3.76, "highest_hop": 2, "migration_barrier_eV": {"r²SCAN": 2.72, "PBEsol": 2.62, "RPBE": 2.36}}}], "at_the_interface": [{"defect": "Cl in place of Co, with one Co vacancy", "searched": {"PET-MAD": {"starts": 268, "forms": 119, "paths": 430}, "r²SCAN": {"forms": 22, "paths": 16, "further_tops_looked_at": 37}}, "forms": [{"form": "A", "Cl": {"height_A": -0.64, "neighbours_A": {"Si": [2.31, 2.38, 2.44]}, "next_atom_beyond_those_A": 2.78, "Voronoi_volume_A3": 17.1, "from_the_nearest_Co_site_A": 1.09, "Bader_charge_e": -0.84}, "emptiest_Co_site_before_it_was_emptied": {"height_A": -1.49, "neighbours_A": {"Si": [2.24, 2.24, 2.27, 2.3, 2.3, 2.35, 2.36, 2.42]}, "next_atom_beyond_those_A": 2.93, "Voronoi_volume_A3": 10.7}, "nearest_atom_to_that_site_now_A": 1.3, "Cl_to_that_A": 3.39, "host_atoms_well_off_their_sites": 1, "over_the_lowest_form_eV": {"r²SCAN": 0.0}}, {"form": "B", "Cl": {"height_A": -0.32, "neighbours_A": {"Si": [2.17, 2.41, 2.47], "N": [2.7, 2.71, 2.72, 2.79]}, "next_atom_beyond_those_A": 2.96, "Voronoi_volume_A3": 15.4, "from_the_nearest_Co_site_A": 1.35, "Bader_charge_e": -0.87}, "emptiest_Co_site_before_it_was_emptied": {"height_A": -1.49, "neighbours_A": {"Si": [2.24, 2.24, 2.27, 2.3, 2.3, 2.35, 2.36, 2.42]}, "next_atom_beyond_those_A": 2.93, "Voronoi_volume_A3": 10.7}, "nearest_atom_to_that_site_now_A": 1.74, "Cl_to_that_A": 3.77, "host_atoms_well_off_their_sites": 1, "over_the_lowest_form_eV": {"r²SCAN": 1.24}}, {"form": "C", "Cl": {"height_A": -0.64, "neighbours_A": {"Si": [2.1], "Co": [2.17]}, "next_atom_beyond_those_A": 2.48, "Voronoi_volume_A3": 16.3, "from_the_nearest_Co_site_A": 1.28}, "emptiest_Co_site_before_it_was_emptied": {"height_A": -1.49, "neighbours_A": {"Si": [2.24, 2.24, 2.27, 2.3, 2.3, 2.35, 2.36, 2.42]}, "next_atom_beyond_those_A": 2.93, "Voronoi_volume_A3": 10.7}, "nearest_atom_to_that_site_now_A": 1.8, "Cl_to_that_A": 4.01, "host_atoms_well_off_their_sites": 1, "over_the_lowest_form_eV": {"r²SCAN": 1.27}}, {"form": "D", "Cl": {"height_A": -0.09, "neighbours_A": {"Co": [2.07], "Si": [2.14]}, "next_atom_beyond_those_A": 2.51, "Voronoi_volume_A3": 13.7, "from_the_nearest_Co_site_A": 1.59, "Bader_charge_e": -0.75}, "emptiest_Co_site_before_it_was_emptied": {"height_A": -1.49, "neighbours_A": {"Si": [2.24, 2.24, 2.27, 2.3, 2.3, 2.35, 2.36, 2.42]}, "next_atom_beyond_those_A": 2.93, "Voronoi_volume_A3": 10.7}, "nearest_atom_to_that_site_now_A": 1.83, "Cl_to_that_A": 3.74, "over_the_lowest_form_eV": {"r²SCAN": 1.97}}, {"form": "E", "Cl": {"height_A": 0.19, "neighbours_A": {"Co": [2.24], "Si": [2.25]}, "next_atom_beyond_those_A": 2.58, "Voronoi_volume_A3": 15.4, "from_the_nearest_Co_site_A": 2.47, "Bader_charge_e": -0.72}, "emptiest_Co_site_before_it_was_emptied": {"height_A": -1.67, "neighbours_A": {"Si": [2.26, 2.28, 2.28, 2.28, 2.37, 2.37, 2.37]}, "next_atom_beyond_those_A": 3.47, "Voronoi_volume_A3": 12.5}, "nearest_atom_to_that_site_now_A": 1.55, "Cl_to_that_A": 4.46, "host_atoms_well_off_their_sites": 1, "over_the_lowest_form_eV": {"r²SCAN": 2.15}}], "main_hops": [{"hop": 1, "between_forms": ["E", "C"], "atoms_that_move_A": [["Cl", 2.0]], "Cl_at_the_top": {"height_A": -0.53, "neighbours_A": {"Co": [2.18, 2.33], "Si": [2.49, 2.51, 2.64, 2.73, 2.74], "N": [2.53]}, "next_atom_beyond_those_A": 2.98, "Voronoi_volume_A3": 15.3, "moment_muB": 0.03}, "top_over_its_two_ends_eV": {"r²SCAN": [0.19, 1.08]}, "top_over_the_lowest_form_eV": {"r²SCAN": 2.34}}, {"hop": 2, "between_forms": ["B", "D"], "atoms_that_move_A": [["Co", 2.19]], "Co_at_the_top": {"height_A": -2.29, "neighbours_A": {"Cl": [2.12], "Si": [2.18, 2.19, 2.25, 2.29]}, "next_atom_beyond_those_A": 2.84, "Voronoi_volume_A3": 12.4, "Bader_charge_e": -0.38}, "top_over_its_two_ends_eV": {"r²SCAN": [1.65, 0.92]}, "top_over_the_lowest_form_eV": {"r²SCAN": 2.89}}], "lowest_route_along_[-101]": {"highest_hop": 2, "migration_barrier_eV": {"r²SCAN": 2.89, "PBEsol": 2.55, "RPBE": 2.58}}, "lowest_route_along_[1-21]": {"highest_hop": 2, "migration_barrier_eV": {"r²SCAN": 2.89, "PBEsol": 2.55, "RPBE": 2.58}}}], "result": {"in the perfect crystal": {"migration_barrier_eV": {"r²SCAN": 2.72, "PBEsol": 2.62, "RPBE": 2.36}}, "along [-101]": {"migration_barrier_eV": {"r²SCAN": 2.89, "PBEsol": 2.55, "RPBE": 2.58}}, "along [1-21]": {"migration_barrier_eV": {"r²SCAN": 2.89, "PBEsol": 2.55, "RPBE": 2.58}}, "segregation_energy_eV_negative_if_bound": {"r²SCAN": -1.38, "PBEsol": -1.27, "RPBE": -1.24}, "easiest_top_over_the_lowest_state_in_the_perfect_crystal_eV": {"r²SCAN": 1.51, "PBEsol": 1.28, "RPBE": 1.34}, "easiest_direction_less_the_perfect_crystal_eV": {"r²SCAN": 0.17, "PBEsol": -0.07, "RPBE": 0.22}, "agreement": "The methods disagree on the sign. In PBEsol the migration barrier is lower along the interface. In r²SCAN and RPBE the migration barrier is higher along the interface. They span 0.29 eV, or 132% of the largest.", "with_the_segregation_energy_counted": {"about": "That difference plus the segregation energy is the change in the activation energy of the flux that this defect carries, while it's dilute and in equilibrium with the perfect crystal. A strongly bound one soon fills its sites, and then gains less. Another defect may carry more.", "easiest_direction_less_the_perfect_crystal_eV": {"r²SCAN": -1.21, "PBEsol": -1.34, "RPBE": -1.02}, "agreement": "The methods agree on the sign. In r²SCAN, PBEsol and RPBE that flux has a lower activation energy along the interface. They span 0.32 eV, or 24% of the largest."}, "log10_rates": {"about": "The common logarithm of (kT/h) exp(−E/kT), per second, with that migration barrier as E. The prefactor is assumed, and entropies and correlation are left out, so it may be off by a few powers of ten. It's for a defect that is already there.", "at_100_C": {"easiest direction": {"r²SCAN": -26.1, "PBEsol": -21.5, "RPBE": -22.0, "spread": 4.6}, "perfect crystal": {"r²SCAN": -23.8, "PBEsol": -22.5, "RPBE": -19.0, "spread": 4.8}}, "at_400_C": {"easiest direction": {"r²SCAN": -8.5, "PBEsol": -5.9, "RPBE": -6.2, "spread": 2.6}, "perfect crystal": {"r²SCAN": -7.2, "PBEsol": -6.5, "RPBE": -4.5, "spread": 2.7}}}}, "structures": {"of": "Cl in place of Co, with one Co vacancy, at the interface, relaxed in r²SCAN", "cell_A": [[7.5171, 0.0, 0.0], [-3.7586, 6.51, 0.0], [3.7586, -2.17, 27.2728]], "interface_at_z_A": 13.64, "symbols": "Si Si Si Si Si Si Si Si Si Si Si N N N N Si Si Si N N N N Co Co Co Co Si Si Si Si Si Si Si Si Si Si Si Si Si Si Si Si Si Si Si Si Si Si Si Si Si Si Si Si Si Si Si Si Si Si Si N N N N Si Si Si N N N N Si Si Si N N N N Si Si Si N N N N Si Si Si N N N N Si Si Si N N N N Co Co Co Co Co Co Co Co Co Co Co Co Co Co Cl", "lowest_form_A": [[5.54, -0.91, 26.28], [3.76, 2.17, 26.64], [9.3, -1.26, 26.28], [7.71, 2.17, 26.28], [0.17, 2.18, 0.62], [-1.96, 5.28, 0.62], [3.76, 2.17, 0.52], [1.78, 5.57, 0.62], [7.67, 2.65, 23.22], [5.14, -1.19, 23.22], [9.73, -1.46, 23.22], [-0.0, 4.34, 23.22], [6.12, 1.93, 23.26], [2.78, 4.34, 23.26], [2.37, 0.25, 23.26], [3.59, 3.98, 24.78], [2.27, 1.12, 24.78], [5.4, 1.41, 24.78], [3.76, 2.17, 24.77], [8.94, -1.88, 24.66], [8.43, 2.18, 24.66], [5.17, -0.29, 24.66], [-0.0, 4.34, 27.21], [9.51, 0.84, 27.04], [7.25, -2.15, 27.04], [5.78, 1.31, 27.04], [3.75, -0.02, 2.1], [1.97, 3.25, 2.1], [7.58, -0.04, 2.19], [5.7, 3.17, 2.1], [1.97, 1.02, 3.65], [0.08, 4.3, 3.64], [5.72, 1.07, 3.62], [3.8, 4.3, 3.63], [1.99, 5.35, 5.15], [3.86, 2.09, 5.15], [-1.76, 5.34, 5.17], [0.12, 2.09, 5.16], [3.88, -0.09, 6.72], [2.01, 3.16, 6.72], [7.64, -0.08, 6.65], [5.76, 3.17, 6.63], [3.98, 4.22, 8.17], [5.79, 1.0, 8.15], [0.18, 4.23, 8.2], [2.06, 0.96, 8.24], [2.1, 5.29, 9.47], [3.98, 2.05, 9.67], [-1.76, 5.33, 9.83], [0.17, 2.05, 9.74], [5.66, 3.08, 11.16], [7.47, -0.08, 11.16], [1.76, 3.47, 11.27], [4.69, -0.37, 11.26], [3.4, 4.13, 12.85], [5.84, 0.99, 13.14], [-0.23, 4.41, 12.42], [1.5, 0.62, 13.0], [0.1, 2.67, 14.4], [5.22, -0.92, 14.51], [5.75, 5.07, 14.4], [-0.0, 4.53, 14.26], [6.04, 2.03, 14.61], [2.72, 4.4, 14.47], [2.0, 0.26, 14.62], [3.48, 3.89, 15.94], [2.23, 1.23, 15.99], [5.23, 1.58, 16.04], [3.64, 2.19, 15.96], [5.09, 4.52, 15.93], [0.91, 2.32, 15.92], [5.1, -0.14, 16.03], [0.13, 2.72, 17.41], [5.08, -1.1, 17.45], [5.86, 5.06, 17.39], [-0.07, 4.42, 17.38], [6.08, 2.01, 17.46], [2.71, 4.4, 17.41], [2.23, 0.26, 17.42], [3.5, 3.9, 18.87], [2.32, 1.18, 18.88], [5.28, 1.53, 18.92], [3.7, 2.19, 18.88], [5.07, 4.6, 18.86], [0.94, 2.21, 18.85], [5.12, -0.18, 18.9], [7.68, 2.67, 20.33], [5.1, -1.13, 20.34], [9.66, -1.47, 20.31], [-0.04, 4.37, 20.31], [6.11, 1.97, 20.36], [2.73, 4.37, 20.34], [2.32, 0.24, 20.33], [3.55, 3.88, 21.8], [2.36, 1.16, 21.8], [5.3, 1.49, 21.81], [3.74, 2.18, 21.81], [5.11, 4.6, 21.78], [0.97, 2.17, 21.77], [5.14, -0.21, 21.79], [-1.83, 5.34, 2.87], [0.11, 2.14, 2.86], [1.91, 5.43, 2.85], [3.82, 2.13, 2.85], [0.14, 4.26, 5.94], [2.01, 1.0, 5.95], [3.86, 4.26, 5.91], [5.74, 1.0, 5.9], [2.1, 3.12, 9.09], [3.93, -0.12, 9.1], [5.86, 3.15, 8.93], [7.68, -0.09, 8.93], [0.09, 2.1, 12.16], [5.19, 5.06, 12.18], [3.62, 1.83, 12.99]], "top_of_the_easiest_route_A": [[5.54, -0.91, 26.28], [3.76, 2.17, 26.64], [9.3, -1.26, 26.28], [7.71, 2.17, 26.28], [0.17, 2.18, 0.62], [-1.96, 5.28, 0.62], [3.76, 2.17, 0.52], [1.78, 5.57, 0.62], [7.67, 2.65, 23.22], [5.14, -1.19, 23.22], [9.73, -1.46, 23.22], [-0.0, 4.34, 23.22], [6.12, 1.93, 23.26], [2.78, 4.34, 23.26], [2.37, 0.25, 23.26], [3.59, 3.98, 24.78], [2.27, 1.12, 24.78], [5.4, 1.41, 24.78], [3.76, 2.17, 24.77], [8.94, -1.88, 24.66], [8.43, 2.18, 24.66], [5.17, -0.29, 24.66], [-0.0, 4.34, 27.21], [9.51, 0.84, 27.04], [7.25, -2.15, 27.04], [5.78, 1.31, 27.04], [3.69, 0.0, 2.11], [1.91, 3.28, 2.11], [7.51, -0.01, 2.2], [5.64, 3.19, 2.11], [1.88, 1.05, 3.66], [-0.01, 4.33, 3.65], [5.64, 1.1, 3.64], [3.72, 4.32, 3.66], [1.87, 5.41, 5.16], [3.73, 2.15, 5.17], [-1.9, 5.4, 5.18], [-0.02, 2.16, 5.17], [3.72, -0.02, 6.72], [1.86, 3.23, 6.75], [7.48, -0.02, 6.72], [5.64, 3.23, 6.67], [3.76, 4.33, 8.22], [5.61, 1.02, 8.17], [0.01, 4.33, 8.22], [1.79, 1.04, 8.23], [1.8, 5.45, 9.73], [3.85, 2.2, 9.47], [-1.99, 5.31, 9.78], [-0.01, 2.11, 9.75], [5.53, 2.81, 11.25], [7.46, -0.08, 11.37], [1.75, 3.65, 11.37], [3.62, -0.37, 11.29], [3.44, 4.33, 12.9], [5.84, 0.9, 12.92], [-0.21, 4.12, 12.41], [1.53, 0.88, 13.01], [0.33, 2.46, 14.46], [5.16, -0.95, 14.45], [5.85, 5.02, 14.36], [0.07, 4.31, 14.23], [6.26, 1.79, 14.46], [2.82, 4.6, 14.52], [2.25, 0.21, 14.53], [3.58, 3.93, 15.94], [2.42, 1.15, 15.97], [5.35, 1.53, 15.93], [3.78, 2.22, 15.93], [5.2, 4.5, 15.91], [1.06, 2.21, 16.0], [5.04, -0.17, 15.98], [0.22, 2.65, 17.42], [5.13, -1.12, 17.42], [5.96, 5.01, 17.38], [0.02, 4.35, 17.37], [6.18, 1.94, 17.4], [2.79, 4.42, 17.4], [2.36, 0.21, 17.42], [3.56, 3.89, 18.86], [2.4, 1.14, 18.88], [5.34, 1.51, 18.87], [3.76, 2.18, 18.84], [5.14, 4.57, 18.85], [1.01, 2.16, 18.88], [5.15, -0.2, 18.87], [7.72, 2.64, 20.33], [5.14, -1.14, 20.32], [9.71, -1.49, 20.31], [0.01, 4.35, 20.3], [6.15, 1.95, 20.33], [2.77, 4.36, 20.33], [2.37, 0.22, 20.34], [3.57, 3.88, 21.8], [2.38, 1.16, 21.8], [5.32, 1.49, 21.8], [3.76, 2.17, 21.8], [5.13, 4.59, 21.77], [0.98, 2.15, 21.78], [5.16, -0.22, 21.78], [-1.91, 5.36, 2.88], [0.04, 2.17, 2.87], [1.84, 5.45, 2.86], [3.74, 2.16, 2.87], [0.01, 4.33, 5.96], [1.84, 1.07, 5.97], [3.73, 4.32, 5.97], [5.6, 1.05, 5.93], [1.87, 3.21, 9.17], [3.64, -0.01, 9.09], [5.71, 3.19, 8.96], [7.44, -0.03, 9.1], [2.87, 1.7, 11.35], [5.33, 4.97, 12.13], [3.61, 2.18, 13.28]]}, "notes_on_the_results": {"doubts": ["For Cl in place of Co, with one Co vacancy, in the perfect crystal: its route in any direction passes a form with an atom on another element's site, and such routes weren't sought systematically.", "This cell is only 7.5 Å wide, so its energies depend on the coverage. "]}, "run_times": ["search for forms and paths on the learned potential PET-MAD (115 atoms): 4,925 s on 16 vCPUs (AMD EPYC).", "r²SCAN relaxations of forms, paths and saddles in the DFT code, 17 runs (115 atoms): 9 to 144 s each on one H100.", "force constants on the learned potential PET-MAD, from which DFT's optimiser starts, 10 runs (115 atoms): 44 to 233 s each on 8 vCPUs (AMD EPYC, Intel Xeon).", "search for forms and paths on the learned potential PET-MAD, 18 runs (95 to 115 atoms): 5 to 2,293 s each on 8 vCPUs (AMD EPYC, Intel Xeon).", "r²SCAN single point, with a search for lower electronic states, in the DFT code, 14 runs (95 to 116 atoms): 330 to 1,211 s each on 8 vCPUs (AMD EPYC, AMD EPYC 9755).", "r²SCAN single point, with a search for lower electronic states, in the DFT code, in which at least one calculation stopped for want of memory (115 atoms): 1,400 s on 8 vCPUs (AMD EPYC 9755).", "r²SCAN single point, with a search for lower electronic states, in the DFT code (115 atoms): 58 s on one H100.", "PBEsol stresses of the perfect crystal, for its lattice, in the DFT code (3 atoms): 6 s on 16 vCPUs (AMD EPYC).", "PBEsol single point, with a search for lower electronic states, in the DFT code, 6 runs (95 to 116 atoms): 219 to 640 s each on 8 vCPUs (AMD EPYC, AMD EPYC 9755).", "RPBE stresses of the perfect crystal, for its lattice, in the DFT code (3 atoms): 6 s on 16 vCPUs (AMD EPYC).", "RPBE single point, with a search for lower electronic states, in the DFT code, 6 runs (95 to 116 atoms): 174 to 649 s each on 8 vCPUs (AMD EPYC, AMD EPYC 9755, Intel Xeon).", "r²SCAN relaxations of forms, paths and saddles in the DFT code, 9 runs (95 atoms): 189 to 1,105 s each on 8 vCPUs (AMD EPYC, Intel Xeon)."]}